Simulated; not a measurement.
{"series": "The slip by 1/6[1 1 -2] on (1 1 1), in the glide set in diamond-cubic C, by normal strain", "what_changes": "the normal strain", "about": "These values are gathered from the members' own records, and the series may have further members that aren't given here. A pair of members is compared in the methods that have both. The methods disagree on it if two put it in opposite orders, each by more than any stated margin, and it's otherwise too close to tell if one is within that margin. Signs are counted likewise. A percentage is null where the mean size is within the margin. Agreement between methods doesn't show that they're right.", "quantities": [{"quantity": "the highest energy on the straight path, in mJ/m²", "methods_and_checks": [{"for": ["−3% of normal strain", "+3% of normal strain"], "about": "r²SCAN relaxed a member in the DFT code, with plane waves and PAW, and any other functional is a single point on that structure, scaled to its own volume but for HSE06 and TASK. The strain lies along the normal, with the plane's lattice held. Every functional's energy is at r²SCAN's constant normal stress, and counts the work done against that, which is most of the strain's effect, so their agreement on it says little. The energy of slip hasn't been checked against measurements. The effect of strain or of carriers hasn't been checked against measurements."}, {"for": ["none"], "about": "r²SCAN relaxed a member in the DFT code, with plane waves and PAW, and any other functional is a single point on that structure, scaled to its own volume but for HSE06 and TASK. The energy of slip hasn't been checked against measurements."}], "members": [{"member": "−3% of normal strain", "r2SCAN": 6238.0, "HSE06": 6675.0, "PBEsol": 6008.0, "LDA": 6188.0}, {"member": "none", "r2SCAN": 5859.0, "HSE06": 6284.0, "PBEsol": 5606.0, "LDA": 5782.0}, {"member": "+3% of normal strain", "r2SCAN": 5583.0, "HSE06": 5992.0, "PBEsol": 5309.0, "LDA": 5479.0}], "agreement": {"margin": 5.0, "all methods": {"on_each_member's_sign": {"agree": 3, "disagree": 0}, "on_each_pair's_order": {"agree": 3, "disagree": 0}}, "HSE06 against r2SCAN": {"on_each_member's_sign": {"agree": 3, "disagree": 0}, "on_each_pair's_order": {"agree": 3, "disagree": 0}, "mean_difference": 424.0, "mean_absolute_difference_as_percent_of_the_mean_size": 7.2, "mean_absolute_difference_in_changes_between_members_as_percent_of_their_mean_size": 4.3}, "PBEsol against r2SCAN": {"on_each_member's_sign": {"agree": 3, "disagree": 0}, "on_each_pair's_order": {"agree": 3, "disagree": 0}, "mean_difference": -252.0, "mean_absolute_difference_as_percent_of_the_mean_size": 4.3, "mean_absolute_difference_in_changes_between_members_as_percent_of_their_mean_size": 6.7}, "LDA against r2SCAN": {"on_each_member's_sign": {"agree": 3, "disagree": 0}, "on_each_pair's_order": {"agree": 3, "disagree": 0}, "mean_difference": -77.0, "mean_absolute_difference_as_percent_of_the_mean_size": 1.3, "mean_absolute_difference_in_changes_between_members_as_percent_of_their_mean_size": 8.2}}}]}